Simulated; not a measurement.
{"property": "ideal shear strength", "host": "HfO2", "host_structure": "polar orthorhombic", "load": "shear on (0 0 1) along [1 0 0]", "series": ["Ideal strengths of polar orthorhombic HfO2", "The ideal strength of polar orthorhombic crystals in shear on (0 0 1) along [1 0 0]"], "definition": "The crystal's (0 0 1) planes, whose normal is z, are sheared evenly towards [1 0 0], which is x, with its atoms and the other five stresses relaxed. The ideal strength is the first peak of the true stress against the engineering strain, along a path that keeps the cell's periodicity and the symmetry that the load leaves. It is an upper bound for a crystal with no defects, and real ones usually fail far below it.", "method": "r²SCAN, PBEsol and RPBE each relaxed the crystal and followed its own path, in VASP 6.6.1 (a patched build), in a cell of 12 atoms with 128 k-points and Gaussian smearing of 0.07 eV. All values are from plane waves to 600 eV and the PAW datasets Hf_sv_GW and O_GW_new. Stresses were corrected for the basis's Pulay stress. An optimiser of ours relaxed whatever the load's symmetry leaves free, until what was left should change the stress by about 1% or 0.02 GPa, though a point, even the peak, can be some 6% high where the crystal is about to give way. The highest point was then nudged, within that symmetry, and relaxed again more tightly. A fall of under 2% or 0.03 GPa isn't counted as a peak. The peak is the highest calculated point, so its strain can be off by half a step, and its stress can be about 2% low. HSE06 is a single point at r²SCAN's peak, on 27 k-points. Its stress is the slope of its energy along that path, with r²SCAN's change to the finer mesh added, so it only estimates its own peak. The runs had no spin. r²SCAN's path was tested near its highest stress, and further back if it was unstable there. The test took the phonons by finite displacements (Phonopy), at Γ alone, and long waves in every direction from the elastic constants under that stress. It misses instabilities at other wavevectors, and any that has healed by that strain. Wavevectors are in the conventional cell's reciprocal vectors. Gaps are those on the k-mesh. There is no spin–orbit coupling, zero-point motion or temperature.", "known_errors": "On the cases calculated so far, the main method missed its check against published measurements, most of them taken from abstracts or at second hand: a crystal's lowest limit in shear differed from the stress at an indenter's first pop-in by 38% (1.9 GPa) at the median of 22 crystals, and was the higher in 12, and the order was right in 83% of the pairs whose measurements differ by over 30%. In a sample of cases, a finer k-mesh with less smearing moved most peaks by under 1%, but several metals' by up to 7%. Where a curve pauses, the mesh can also decide whether that pause counts as the first peak, and so change the value severalfold. Single points in a second code, our DFT code, on the same structures gave most peak stresses within 2%, and all over 1 GPa within 6%. Where PBEsol's peak was estimated in the same way as HSE06's, as a test, it missed that functional's own by 1% at the median, but by over 10% in a few cases.", "doubts": ["Some of these results are doubtful; see the notes after them."], "peak_stress_GPa": {"r2SCAN": 5.85, "PBEsol": 6.22, "RPBE": 1.91, "HSE06": 5.1}, "agreement": "The methods span 4.31 GPa, or 90% of their mean size.", "strain_at_the_peak_percent": {"r2SCAN": 7.4, "PBEsol": 7.9, "RPBE": 3.5}, "how_the_path_ends": {"r2SCAN": "The stress falls steeply or the crystal gives way between the peak and a strain of 7.9%.", "PBEsol and RPBE": "The stress passes through a smooth peak."}, "earlier_instability": "In r²SCAN no tested phonon or long wave is clearly unstable at a strain of 7.0%, where the stress is 99% of its highest.", "peak_stress_over_modulus_under_this_load_r2SCAN": 0.06, "unstrained_crystal": {"space_group": "Pca2_1 (29)", "conventional_cell_to_which_the_indices_refer": {"r2SCAN": {"a_ang": 5.237, "b_ang": 5.026, "c_ang": 5.052}, "PBEsol": {"a_ang": 5.225, "b_ang": 5.017, "c_ang": 5.039}, "RPBE": {"a_ang": 5.339, "b_ang": 5.099, "c_ang": 5.135}}, "modulus_under_this_load_from_the_elastic_constants_r2SCAN_GPa": 98, "the_same_from_a_parabola_through_the_path's_first_three_points_r2SCAN_GPa": 99, "structure_r2SCAN": {"cell_ang": [[5.237, 0.0, 0.0], [0.0, 5.026, 0.0], [0.0, 0.0, 5.052]], "atoms_ang": ["Hf 0.172 1.344 1.256", "Hf 5.065 3.682 3.782", "Hf 2.791 3.682 1.256", "Hf 2.446 1.344 3.782", "O 1.924 0.356 0.554", "O 3.313 4.669 3.080", "O 4.542 4.669 0.554", "O 0.695 0.356 3.080", "O 1.223 2.711 -0.007", "O 4.014 2.315 2.519", "O 3.842 2.315 -0.007", "O 1.395 2.711 2.519"]}}, "path_r2SCAN": {"columns": ["strain_percent", "stress_GPa", "energy_meV_per_atom", "volume_change_percent", "strain_along_z_percent", "the_Hf–O_bond_that_stretches_most_ang", "gap_eV"], "rows": ["0.0 | 0.0 | 0.0 | 0.0 | 0.0 | 2.235 | 4.94", "1.4 | 1.37 | 0.7 | 0.0 | 0.0 | 2.253 | 4.93", "3.5 | 3.33 | 4.1 | 0.2 | 0.1 | 2.29 | 4.91", "5.2 | 4.79 | 9.0 | 0.4 | 0.2 | 2.331 | 4.9", "6.1 | 5.35 | 12.1 | 0.5 | 0.2 | 2.361 | 4.89", "7.0 | 5.77 | 15.4 | 0.8 | 0.3 | 2.399 | 4.89", "7.4 | 5.85 | 17.2 | 0.9 | 0.4 | 2.426 | 4.9", "7.9 | 5.3 | 18.8 | 1.4 | 0.4 | 2.493 | 4.94"]}, "tests_of_stability_r2SCAN": {"columns": ["strain_percent", "lowest_phonon", "stiffness_of_the_softest_long_wave_GPa"], "rows": ["7.0 | 2.88 THz at Γ | 21.6"]}, "path_PBEsol_strain_percent_and_stress_GPa": "0.0 0.0; 1.4 1.34; 3.5 3.27; 5.2 4.75; 6.1 5.38; 7.0 5.92; 7.9 6.22; 8.3 6.19; 8.8 5.44", "path_RPBE_strain_percent_and_stress_GPa": "0.0 0.0; 1.4 0.91; 2.4 1.51; 3.0 1.75; 3.5 1.91; 3.9 1.91", "at_the_highest_stress_r2SCAN": {"space_group": "Pc (7)", "stresses_xx_yy_zz_yz_xz_xy_GPa_tension_positive": [-0.02, -0.02, -0.01, 0.0, 5.85, 0.0], "bonds_in_the_cell_with_their_lengths_unstrained_and_here_ang": ["2 Hf–O: 2.24 to 2.43", "2 Hf–O: 2.23 to 2.29", "2 Hf–O: 2.13 to 2.18", "2 O–O: 2.53 to 2.58", "2 O–O: 2.52 to 2.55", "2 Hf–O: 2.12 to 2.14", "2 Hf–O: 2.03 to 2.04", "8 more sets", "2 Hf–O: 2.12 to 2.08", "2 Hf–O: 2.14 to 2.09", "2 Hf–O: 2.24 to 2.18"], "structure": {"cell_ang": [[5.262, 0.0, 0.0], [0.0, 5.031, 0.0], [0.376, 0.0, 5.07]], "atoms_ang": ["Hf 0.275 1.298 1.302", "Hf 5.372 3.661 3.801", "Hf 2.905 3.732 1.302", "Hf 2.741 1.369 3.801", "O 1.975 0.316 0.518", "O 3.613 4.707 3.062", "O 4.606 4.715 0.518", "O 0.982 0.324 3.062", "O 1.150 2.678 0.002", "O 4.233 2.343 2.539", "O 3.781 2.353 0.002", "O 1.602 2.688 2.539"]}}, "gaps_there_on_HSE06's_mesh_eV": {"HSE06": 6.08, "r2SCAN": 4.94}, "notes_on_the_results": {"doubts": ["The functionals peak at very different strains, so they may not fail in the same way."]}, "run_times": ["r²SCAN relaxation of the crystal, in VASP (12 atoms): 369 s on 32 vCPUs (Intel Xeon).", "r²SCAN relaxations along the path, in VASP, 2 runs (12 atoms): 499 to 1,298 s each on 32 vCPUs (AMD EPYC, Intel Xeon).", "HSE06 single point at the peak, in VASP (12 atoms): 1,064 s on 32 vCPUs (AMD EPYC).", "r²SCAN single point at the peak, in VASP (12 atoms): 30 s on 32 vCPUs (AMD EPYC).", "r²SCAN phonons and stiffness of the unstrained crystal, in VASP (24 atoms): 2,700 s on 32 vCPUs (AMD EPYC).", "r²SCAN phonons and stiffness of the strained crystal, in VASP (12 atoms): 2,088 s on 32 vCPUs (AMD EPYC).", "PBEsol relaxation of the crystal, in VASP (12 atoms): 151 s on 32 vCPUs (AMD EPYC).", "PBEsol relaxations along the path, in VASP (12 atoms): 1,030 s on 32 vCPUs (AMD EPYC).", "RPBE relaxation of the crystal, in VASP (12 atoms): 165 s on 32 vCPUs (Intel Xeon).", "RPBE relaxations along the path, in VASP (12 atoms): 993 s on 32 vCPUs (Intel Xeon)."]}